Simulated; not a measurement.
{"material": "Cmc2₁ Ag₅SbS₄(110) on C2/m ZnV₂O₆(10-1)", "family": "junctions of semiconductors and insulators", "design": {"substrate": "ZnV2O6", "film": "Ag5SbS4", "fit": 1}, "method": "One abrupt interface between two stoichiometric slabs in vacuum, at 0 K, with the film strained to the substrate. Indices are on the axes of each space group's standard setting. Each crystal was relaxed beforehand in r²SCAN+rVV10 in VASP. The learned potential PET-MAD ranked its faces and endings, and with D3 chose the arrangement, and but for magnetic metals and some other magnets set the film's thinning and inner displacements and each slab's far face, which DFT holds as they are. r²SCAN+rVV10 in our DFT code (PAW, 480 eV, dipole correction) relaxed up to 6 Å on each side of the interface, and the same atoms of each slab alone, for up to three pairs of endings. The values are those of the pair with the highest work of separation less the cost of its two cuts, which is the potential's less what the bare slabs gain in DFT. Band edges are those of the unstrained bulk crystals in HSE06, plus any spin–orbit shift from r²SCAN in VASP, lined up by the atoms' potentials in each slab's middle, and followed to the interface along any field there.", "check_against_measurements": {"summary": "The valence offsets were compared with published measurements on 103 pairs, whatever face was measured, and the conduction offsets on 40, many of them derived from measured gaps. They were 0.91 and 0.93 eV off (root mean square). Half of the valence offsets were within 0.38 eV, but 19 missed by over 1 eV, and the worst by 3.9 eV. Sorted afterwards, those with a face that is said to be made neutral by a partly filled plane, or with a warning of a field, did no better than predicting no change, and those with a gap of over 6 eV were about 1.2 eV off. The work and the dipole are unchecked. About a fifth of the library was added after this comparison: most of its magnets, ordered alloys and semimetals, every crystal of over 24 atoms, and those with Pr, Nd or a noble gas.", "properties": {"valence offset": {"bar": "missed, with a mean error in a change of 0.92 eV, against a bar of 0.35 and 1.76 for predicting no change", "least_change_taken_as_resolved": "0.95 eV"}, "conduction offset": {"bar": "missed, with a mean error in a change of 0.70 eV, against a bar of 0.35 and 1.42 for predicting no change", "least_change_taken_as_resolved": "0.95 eV"}}}, "known_limit": "Our DFT code often warns that a k-mesh, which is shifted off Γ, lacks the crystal's symmetry. For 107 bulk crystals with that warning, the HSE06 gaps were within 0.1 eV of VASP's. Its effect on the slabs is untested.", "warnings": ["Nothing tests how far the two crystals would react in time, or whether this interface could be grown. Other faces, endings or oxygen contents can give very different values."], "caution": "Some of these results are doubtful; see the notes after them.", "substrate": {"formula": "ZnV2O6", "space_group": "C2/m", "lattice_lengths_A": [9.21, 3.495, 6.505], "face": "(10-1)", "cells_in_the_ending": 1, "outer_planes_before_relaxing": "O, O at 0.4 Å, VO at 0.9 Å, ZnV at 1.3 Å", "on_the_relaxed_bare_face": "each element's outermost atom lies at a depth of 0.0 Å for O, 0.7 Å for V and 1.1 Å for Zn", "hse06_gap_eV": 3.58, "r2scan_rvv10_gap_without_spin_orbit_coupling_eV": 2.41, "spin_orbit_coupling_included": true, "bare_ionisation_energy_eV": 8.52, "bare_electron_affinity_eV": 4.94}, "film": {"formula": "Ag5SbS4", "space_group": "Cmc2_1", "lattice_lengths_A": [7.787, 12.319, 8.581], "face": "(110)", "cells_in_the_ending": 1, "outer_planes_before_relaxing": "Ag, S at 0.6 Å, S at 1.1 Å, Ag at 1.8 Å (the cut goes through a plane of Ag₂, and leaves it partly filled, with Ag)", "on_the_relaxed_bare_face": "each element's outermost atom lies at a depth of 0.0 Å for S, 0.2 Å for Ag and 2.3 Å for Sb", "note": "The lattice lengths are the unstrained crystal's, and the bare levels the strained film's.", "hse06_gap_eV": 1.48, "r2scan_rvv10_gap_without_spin_orbit_coupling_eV": 1.01, "spin_orbit_coupling_included": true, "bare_ionisation_energy_eV": 6.13, "bare_electron_affinity_eV": 4.65}, "fit": "1 cell of Ag₅SbS₄(110) on 2 of ZnV₂O₆(10-1), with [1-10] along [010], in 62.8 Å² and 188 atoms; the film is strained by +4.6% and −4.1% in the plane and +0.2% along its normal", "values": {"valence_offset_eV": 1.96, "conduction_offset_eV": -0.15, "work_of_separation_J_per_m2": 0.47, "shortest_distance_across_A": 2.24, "interface_dipole_eV": -0.43, "alignment": "between types I and II, as the two conduction edges are nearly level"}, "standard_errors": {}, "definitions": {"valence_offset_eV": "The film's valence edge less the substrate's.", "conduction_offset_eV": "The film's conduction edge less the substrate's.", "work_of_separation_J_per_m2": "The energy to part the interface into two relaxed slabs, with the film still strained.", "shortest_distance_across_A": "The shortest distance between an atom of the substrate and one of the film.", "interface_dipole_eV": "How far joining raises the film's levels against the substrate's, from where a common vacuum level puts them."}, "search": ["the learned potential PET-MAD, with D3's dispersion, relaxed 32 placings, and has a work of separation of 0.46 J/m² for this one", "ZnV₂O₆ ends, before relaxing and in one cell of its face, in O, O at 0.4 Å, VO at 0.9 Å, ZnV at 1.3 Å", "Ag₅SbS₄ ends, before relaxing and in one cell of its face, in Ag, S at 0.6 Å, S at 1.1 Å, Ag at 1.8 Å (the cut goes through a plane of Ag₂, and leaves it partly filled, with Ag)"], "other_endings": [], "bonding": "shortest distance across 2.24 Å (Ag–O, the film's atom first); contacts within 1.17 times their covalent radii and 0.7 Å of both atoms' shortest: Ag–O 1.6 per nm² at 2.24 Å, S–Zn 1.6 per nm² at 2.35 Å, Ag–Zn 1.6 per nm² at 3.00 Å", "structure": {"cell_A": [[6.991, 0.0, 0.0], [0.0, 8.976, 0.0], [0.0, 0.0, 60.48]], "symbols": "O O O V Zn V O O O O O O V Zn V O O O O O O V Zn V O O O O O O V Zn V O O O O O O V Zn V O O O O O O V Zn V O O O O O O V Zn V O O O O O O V Zn V O O O O O O V Zn V O O O O O O V Zn V O O O O O O V Zn V O O O O O O V Zn V O O O Ag S S Ag Ag Ag Sb Ag S S S S Ag Sb Ag Ag Ag Ag S S S S Ag Ag Ag Ag Sb Ag S S S S Ag Sb Ag Ag Ag Ag S S S S Ag Ag Ag Ag Sb Ag S S S S Ag Sb Ag Ag Ag Ag S S S S Ag Ag Ag Ag Sb Ag S S S S Ag Sb Ag Ag Ag S S Ag", "substrate_atoms": 108, "positions_from_the_learned_potential_A": [[1.78, 5.87, 7.53], [3.49, 3.95, 7.66], [1.8, 8.54, 8.05], [1.63, 3.99, 8.2], [3.49, 1.22, 8.57], [1.78, 7.05, 8.73], [1.76, 2.17, 8.31], [3.52, 6.85, 9.33], [1.65, 4.51, 9.76], [0.01, 0.5, 10.4], [1.76, 7.35, 10.81], [6.97, 2.96, 11.34], [0.0, 7.14, 11.36], [1.75, 4.26, 11.65], [3.49, 1.38, 11.83], [3.49, 5.58, 11.91], [1.75, 1.2, 12.38], [3.5, 8.1, 12.77], [1.75, 3.81, 13.52], [3.5, 1.74, 13.9], [1.75, 6.36, 14.38], [1.75, 1.59, 14.45], [3.5, 7.67, 14.68], [1.75, 4.78, 14.91], [1.75, 0.0, 14.98], [3.5, 4.62, 15.46], [1.75, 2.55, 15.84], [0.0, 7.24, 16.59], [1.75, 5.17, 16.97], [0.0, 0.81, 17.45], [0.0, 5.01, 17.53], [1.75, 2.12, 17.75], [3.5, 8.2, 17.98], [3.5, 3.43, 18.06], [1.75, 8.05, 18.54], [3.5, 5.98, 18.92], [1.75, 1.69, 19.67], [3.49, 8.58, 20.06], [1.76, 4.18, 20.55], [1.75, 8.39, 20.62], [3.5, 5.54, 20.8], [1.76, 2.62, 21.09], [1.75, 6.81, 21.09], [3.51, 2.45, 21.64], [1.74, 0.28, 22.07], [0.09, 5.2, 22.68], [1.75, 2.8, 23.18], [6.96, 7.62, 23.98], [6.94, 2.83, 23.65], [1.79, 8.63, 23.95], [3.41, 5.88, 24.2], [3.85, 1.33, 24.32], [1.78, 5.94, 24.85], [3.47, 3.9, 25.0], [5.28, 5.87, 7.53], [6.99, 3.95, 7.66], [5.3, 8.54, 8.05], [5.12, 3.99, 8.2], [6.99, 1.22, 8.57], [5.27, 7.05, 8.73], [5.26, 2.17, 8.31], [0.02, 6.85, 9.33], [5.14, 4.51, 9.76], [3.51, 0.5, 10.4], [5.25, 7.35, 10.81], [3.48, 2.96, 11.34], [3.5, 7.14, 11.36], [5.25, 4.26, 11.65], [6.99, 1.38, 11.83], [6.99, 5.58, 11.91], [5.24, 1.2, 12.38], [6.99, 8.1, 12.77], [5.24, 3.81, 13.52], [6.99, 1.74, 13.9], [5.24, 6.36, 14.38], [5.24, 1.59, 14.45], [6.99, 7.67, 14.68], [5.24, 4.78, 14.91], [5.24, 0.0, 14.98], [6.99, 4.62, 15.46], [5.24, 2.55, 15.84], [3.5, 7.24, 16.59], [5.24, 5.17, 16.97], [3.5, 0.81, 17.45], [3.5, 5.01, 17.53], [5.24, 2.12, 17.75], [6.99, 8.2, 17.98], [6.99, 3.43, 18.06], [5.24, 8.05, 18.54], [6.99, 5.98, 18.92], [5.24, 1.69, 19.67], [0.0, 8.57, 20.06], [5.23, 4.23, 20.5], [5.24, 8.4, 20.58], [6.98, 5.53, 20.78], [5.24, 2.66, 21.05], [5.23, 6.83, 21.15], [6.98, 2.47, 21.63], [5.25, 0.4, 21.95], [3.33, 5.16, 22.71], [5.24, 3.21, 23.08], [3.57, 7.59, 23.83], [3.54, 2.83, 23.71], [5.23, 8.78, 23.8], [6.95, 5.86, 24.18], [6.64, 1.34, 24.26], [5.28, 5.74, 24.64], [0.1, 3.91, 24.99], [5.66, 3.75, 52.72], [3.53, 4.76, 52.95], [0.69, 2.58, 52.41], [4.49, 6.07, 51.26], [1.27, 4.81, 51.34], [3.53, 3.21, 50.92], [0.06, 1.15, 50.56], [3.72, 0.34, 49.38], [1.41, 6.51, 49.48], [5.46, 2.58, 49.32], [4.95, 7.27, 49.26], [1.91, 1.97, 49.17], [6.72, 4.72, 48.92], [3.34, 5.69, 48.19], [6.91, 7.53, 47.53], [2.13, 0.37, 47.1], [5.16, 1.6, 46.99], [0.94, 3.1, 46.88], [3.0, 7.13, 46.23], [6.29, 4.87, 46.2], [6.91, 0.38, 45.77], [3.21, 2.64, 45.74], [5.26, 7.59, 45.09], [1.05, 6.1, 44.98], [4.04, 4.82, 44.74], [6.43, 3.17, 44.36], [2.88, 1.13, 43.83], [6.58, 0.28, 43.08], [4.4, 6.49, 42.81], [1.33, 2.64, 42.69], [0.88, 7.14, 42.69], [4.8, 2.01, 42.57], [2.62, 4.76, 42.31], [6.33, 5.62, 41.54], [2.78, 7.65, 41.02], [5.16, 0.33, 40.64], [1.17, 1.6, 40.39], [3.94, 3.1, 40.29], [6.0, 7.13, 39.64], [2.3, 4.87, 39.61], [2.91, 0.38, 39.17], [6.21, 2.64, 39.14], [1.26, 7.59, 38.5], [4.05, 6.1, 38.39], [0.05, 4.82, 38.15], [2.43, 3.17, 37.76], [5.88, 1.13, 37.24], [2.59, 0.28, 36.48], [0.41, 6.49, 36.22], [4.32, 2.64, 36.09], [3.88, 7.14, 36.1], [0.81, 2.01, 35.97], [5.62, 4.76, 35.71], [2.34, 5.62, 34.95], [5.78, 7.65, 34.42], [1.17, 0.33, 34.05], [4.17, 1.6, 33.8], [6.94, 3.1, 33.7], [2.01, 7.13, 33.05], [5.3, 4.87, 33.02], [5.91, 0.38, 32.58], [2.21, 2.64, 32.55], [4.26, 7.59, 31.9], [6.98, 6.24, 31.83], [3.15, 4.75, 31.62], [5.91, 3.56, 31.01], [2.05, 1.28, 30.51], [5.57, 0.38, 29.92], [3.35, 6.39, 29.71], [0.42, 2.67, 29.21], [6.8, 7.17, 29.49], [3.98, 2.33, 29.47], [1.43, 4.87, 29.39], [5.21, 5.78, 28.22], [1.79, 7.65, 27.91], [3.85, 0.77, 27.62], [0.91, 2.82, 26.77], [4.45, 7.52, 26.72], [1.73, 0.5, 26.15], [6.49, 8.75, 26.55]], "relaxed_positions_A": [[1.78, 5.87, 7.53], [3.49, 3.95, 7.66], [1.8, 8.54, 8.05], [1.63, 3.99, 8.2], [3.49, 1.22, 8.57], [1.78, 7.05, 8.73], [1.76, 2.17, 8.31], [3.52, 6.85, 9.33], [1.65, 4.51, 9.76], [0.01, 0.5, 10.4], [1.76, 7.35, 10.81], [6.97, 2.96, 11.34], [0.0, 7.14, 11.36], [1.75, 4.26, 11.65], [3.49, 1.38, 11.83], [3.49, 5.58, 11.91], [1.75, 1.2, 12.38], [3.5, 8.1, 12.77], [1.75, 3.81, 13.52], [3.5, 1.74, 13.9], [1.75, 6.36, 14.38], [1.75, 1.59, 14.45], [3.5, 7.67, 14.68], [1.75, 4.78, 14.91], [1.75, 0.0, 14.98], [3.5, 4.62, 15.46], [1.75, 2.55, 15.84], [0.0, 7.24, 16.59], [1.75, 5.17, 16.97], [0.0, 0.81, 17.45], [0.0, 5.01, 17.53], [1.75, 2.12, 17.75], [3.5, 8.2, 17.98], [3.5, 3.43, 18.06], [1.75, 8.05, 18.54], [3.5, 5.98, 18.92], [1.75, 1.69, 19.67], [3.49, 8.58, 20.06], [1.76, 4.2, 20.53], [1.75, 8.41, 20.63], [3.5, 5.55, 20.81], [1.76, 2.64, 21.07], [1.76, 6.81, 21.09], [3.51, 2.47, 21.62], [1.75, 0.27, 22.09], [0.11, 5.18, 22.68], [1.76, 2.81, 23.15], [6.96, 7.61, 23.94], [6.95, 2.83, 23.65], [1.81, 8.69, 23.99], [3.43, 5.89, 24.2], [3.83, 1.32, 24.31], [1.78, 5.94, 24.85], [3.47, 3.89, 25.0], [5.28, 5.87, 7.53], [6.99, 3.95, 7.66], [5.3, 8.54, 8.05], [5.12, 3.99, 8.2], [6.99, 1.22, 8.57], [5.27, 7.05, 8.73], [5.26, 2.17, 8.31], [0.02, 6.85, 9.33], [5.14, 4.51, 9.76], [3.51, 0.5, 10.4], [5.25, 7.35, 10.81], [3.48, 2.96, 11.34], [3.5, 7.14, 11.36], [5.25, 4.26, 11.65], [6.99, 1.38, 11.83], [6.99, 5.58, 11.91], [5.24, 1.2, 12.38], [6.99, 8.1, 12.77], [5.24, 3.81, 13.52], [6.99, 1.74, 13.9], [5.24, 6.36, 14.38], [5.24, 1.59, 14.45], [6.99, 7.67, 14.68], [5.24, 4.78, 14.91], [5.24, 0.0, 14.98], [6.99, 4.62, 15.46], [5.24, 2.55, 15.84], [3.5, 7.24, 16.59], [5.24, 5.17, 16.97], [3.5, 0.81, 17.45], [3.5, 5.01, 17.53], [5.24, 2.12, 17.75], [6.99, 8.2, 17.98], [6.99, 3.43, 18.06], [5.24, 8.05, 18.54], [6.99, 5.98, 18.92], [5.24, 1.69, 19.67], [0.01, 8.57, 20.06], [5.23, 4.24, 20.5], [5.24, 8.41, 20.59], [6.98, 5.55, 20.79], [5.24, 2.67, 21.04], [5.23, 6.83, 21.15], [6.99, 2.49, 21.61], [5.25, 0.4, 21.95], [3.35, 5.16, 22.72], [5.25, 3.19, 23.07], [3.58, 7.59, 23.84], [3.54, 2.83, 23.71], [5.23, 8.8, 23.83], [6.97, 5.88, 24.17], [6.66, 1.32, 24.23], [5.3, 5.72, 24.63], [0.1, 3.87, 25.0], [5.64, 3.79, 52.72], [3.52, 4.79, 52.95], [0.68, 2.61, 52.41], [4.47, 6.1, 51.26], [1.25, 4.85, 51.34], [3.52, 3.24, 50.92], [0.05, 1.18, 50.56], [3.7, 0.37, 49.38], [1.4, 6.54, 49.48], [5.45, 2.61, 49.32], [4.94, 7.3, 49.26], [1.9, 2.0, 49.17], [6.71, 4.75, 48.92], [3.33, 5.72, 48.19], [6.9, 7.56, 47.53], [2.11, 0.4, 47.1], [5.14, 1.64, 46.99], [0.93, 3.13, 46.88], [2.99, 7.16, 46.24], [6.28, 4.91, 46.2], [6.89, 0.41, 45.77], [3.19, 2.67, 45.74], [5.24, 7.62, 45.09], [1.04, 6.13, 44.98], [4.03, 4.85, 44.74], [6.41, 3.2, 44.36], [2.86, 1.16, 43.83], [6.57, 0.31, 43.08], [4.39, 6.52, 42.81], [1.31, 2.68, 42.69], [0.87, 7.17, 42.69], [4.79, 2.04, 42.57], [2.61, 4.79, 42.31], [6.32, 5.65, 41.54], [2.77, 7.68, 41.02], [5.15, 0.36, 40.64], [1.15, 1.64, 40.4], [3.93, 3.13, 40.29], [5.99, 7.16, 39.64], [2.29, 4.91, 39.61], [2.9, 0.41, 39.17], [6.19, 2.67, 39.14], [1.25, 7.62, 38.5], [4.04, 6.13, 38.39], [0.03, 4.85, 38.15], [2.42, 3.2, 37.76], [5.86, 1.16, 37.24], [2.58, 0.31, 36.49], [0.4, 6.52, 36.22], [4.31, 2.68, 36.09], [3.87, 7.17, 36.1], [0.8, 2.04, 35.97], [5.6, 4.79, 35.71], [2.32, 5.65, 34.95], [5.77, 7.68, 34.42], [1.16, 0.36, 34.05], [4.15, 1.64, 33.8], [6.93, 3.13, 33.7], [1.99, 7.16, 33.05], [5.29, 4.91, 33.02], [5.9, 0.41, 32.58], [2.2, 2.67, 32.55], [4.25, 7.62, 31.9], [6.99, 6.24, 31.83], [3.11, 4.78, 31.62], [5.82, 3.51, 31.03], [2.06, 1.28, 30.53], [5.59, 0.41, 29.87], [3.32, 6.4, 29.71], [0.4, 2.64, 29.26], [6.78, 7.17, 29.49], [3.95, 2.34, 29.45], [1.41, 4.84, 29.35], [5.2, 5.77, 28.25], [1.78, 7.67, 27.93], [3.86, 0.78, 27.58], [0.94, 2.9, 26.83], [4.44, 7.48, 26.72], [1.69, 0.53, 26.19], [6.44, 8.79, 26.58]], "largest_force_eV_per_A": 0.062}, "notes_on_the_results": {"warnings": ["Ag₅SbS₄'s bare levels, and so the dipole, are those of its partly filled plane, and may be far from a real surface's. So may the line-up, where the crystals hardly bond.", "The joined cell has rearranged, moving an atom of Ag in Ag₅SbS₄ by 1.9 Å, and another search could end elsewhere.", "Alone, the slab of Ag₅SbS₄ has rearranged, moving an atom of Ag by 1.3 Å. Its bare levels are that slab's, and the work is measured against it."]}, "run_times": ["structure search with the learned potential PET-MAD and D3 (188 atoms): 636 s on 16 vCPUs (AMD EPYC).", "r²SCAN+rVV10 potentials and edges of a bulk crystal in our DFT code, 2 runs (9 to 20 atoms): 8 to 12 s each on 16 vCPUs (AMD EPYC).", "HSE06 band edges of a bulk crystal in our DFT code (9 atoms): 9 s on 16 vCPUs (AMD EPYC).", "HSE06 band edges of a bulk crystal in our DFT code (20 atoms): 11 s on 60 vCPUs (AMD EPYC).", "r²SCAN+rVV10 relaxation of a slab in our DFT code, 3 runs (80 to 188 atoms): 70 to 967 s each on 16 vCPUs (Intel Xeon).", "r²SCAN+rVV10 single point of a slab in our DFT code (188 atoms): 430 s on 60 vCPUs (Intel Xeon).", "r²SCAN+rVV10 single point of a slab in our DFT code, 2 runs (80 to 108 atoms): 89 to 124 s each on 16 vCPUs (AMD EPYC, Intel Xeon)."]}